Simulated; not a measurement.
{"property": "energy of slip along a plane", "host": "Pt", "host_structure": "fcc", "slip": "slip by 1/2[1 -1 0] on (1 1 1)", "series": ["The slip by 1/2[1 -1 0] on (1 1 1) in fcc crystals", "Slip in fcc Pt"], "definition": "It's the generalised stacking-fault energy: the excess over the perfect crystal, for each unit of area, as the crystal above a plane slips on that below. Its highest value is the unstable fault energy, and isn't a dislocation's Peierls barrier. On the straight path the atoms and the cell relax only along the normal. Its second half mirrors its first. On the free path they also relax sideways, at right angles to the vector. No atom relaxes along the vector, and the plane keeps its smallest cell, so a lower route may exist.", "method": "r²SCAN, with plane waves and PAW, in a leaning periodic cell of 10 atoms with no vacuum, and one slip plane in its 23 Å. The learned potential PET-MAD mapped 121 shifts, up to 1.0 Å to either side of the straight path. Its lowest route gave the free path's starts. The plane waves faded out smoothly about a cutoff of 570 eV, with Gaussian smearing of 0.2 eV, and energies are taken to zero width. It was relaxed on 16×16×2 k-points, and its energy is on 31×31×4. The DFT code's search for lower electronic states ran on each final structure, and included magnetic ones. PBEsol, RPBE and LDA repeated the highest points as single points on r²SCAN's structures, at 330, 330 and 330 eV. The structures were scaled by 0.994 for PBEsol, 1.013 for RPBE and 0.988 for LDA, which brings the pure host to that functional's own volume. There is no spin–orbit coupling, and no vibration or temperature. Neighbours are listed out to 3.40 Å, or to 1.22 times the nearest one's distance if that is more.", "known_errors": "The energy of slip hasn't been checked against measurements. Cells half as long again moved six curves' tops by 0.3% on average. A search on a wider grid, with about four times the points, found no lower unbroken path for any of 20 curves drawn at random.", "geometry_r2SCAN": {"vector_in_the_printed_cells_ang": [1.394, -2.414, 0.0], "its_length_ang": 2.787, "gap_between_the_atomic_planes_ang": 2.276}, "straight_path": {"highest_energy_mJ_per_m2": {"r2SCAN": 440, "PBEsol": 558, "RPBE": 432, "LDA": 574}, "agreement": "The methods agree on the sign. They span 142, or 28% of their mean size.", "its_share_of_the_vector": 0.5, "steepest_slope_r2SCAN_GPa": 5.88, "curve_r2SCAN": {"share_of_the_vector": [0.1, 0.2, 0.3, 0.4, 0.5], "energy_mJ_per_m2": [88.3, 251, 368, 424, 440], "restoring_stress_GPa": [5.63, 5.79, 3.27, 1.25, 0.0], "expansion_along_the_normal_ang": [0.04, 0.12, 0.2, 0.24, 0.26], "shortest_distance_across_the_plane_ang": ["Pt–Pt 2.69", "Pt–Pt 2.64", "Pt–Pt 2.63", "Pt–Pt 2.62", "Pt–Pt 2.62"]}, "at_the_highest_point_r2SCAN": {"on_the_coarser_mesh_mJ_per_m2": 435, "nearest_inequivalent_atoms": [{"element": "Pt", "height_ang": -3.54, "neighbours_ang": "9 Pt at 2.787, 3 Pt at 2.805", "bader_charge_e": 0.0}, {"element": "Pt", "height_ang": -1.25, "neighbours_ang": "1 Pt at 2.617, 6 Pt at 2.787, 3 Pt at 2.805, 2 Pt at 3.276", "bader_charge_e": -0.01}], "cell_ang": [[2.787, 0.0, 0.0], [1.394, 2.414, 0.0], [-0.697, -0.402, 23.011]], "atoms_ang": ["Pt 1.394 0.805 1.057", "Pt 2.787 1.609 3.332", "Pt 0.000 0.000 5.607", "Pt 1.394 0.805 7.882", "Pt 2.787 1.609 10.180", "Pt 2.090 1.207 12.670", "Pt 3.484 2.011 14.968", "Pt 0.697 0.402 17.244", "Pt 2.090 1.207 19.518", "Pt 3.484 2.011 21.793"]}}, "free_path": {"highest_energy_mJ_per_m2": {"r2SCAN": 336, "PBEsol": 326, "RPBE": 282, "LDA": 340}, "agreement": "The methods agree on the sign. They span 58, or 18% of their mean size.", "its_share_of_the_vector": 0.53, "curve_r2SCAN": {"share_of_the_vector": [0.1, 0.2, 0.3, 0.4, 0.5, 0.53, 0.6, 0.7, 0.8, 0.9], "energy_mJ_per_m2": [79.2, 196, 282, 331, 336, 336, 331, 282, 196, 79.2], "restoring_stress_GPa": [4.6, 3.76, 2.41, 0.66, 0.0, 0.2, -0.66, -2.41, -3.76, -4.6], "expansion_along_the_normal_ang": [0.03, 0.09, 0.11, 0.1, 0.09, 0.09, 0.1, 0.11, 0.09, 0.03], "move_to_the_side_ang": [-0.1, -0.32, -0.52, -0.7, -0.8, -0.78, -0.7, -0.52, -0.32, -0.1], "shortest_distance_across_the_plane_ang": ["Pt–Pt 2.71", "Pt–Pt 2.70", "Pt–Pt 2.72", "Pt–Pt 2.76", "Pt–Pt 2.82", "Pt–Pt 2.81", "Pt–Pt 2.76", "Pt–Pt 2.72", "Pt–Pt 2.70", "Pt–Pt 2.71"]}, "at_the_highest_point_r2SCAN": {"on_the_coarser_mesh_mJ_per_m2": 320, "nearest_inequivalent_atoms": [{"element": "Pt", "height_ang": -3.47, "neighbours_ang": "3 Pt at 2.782, 6 Pt at 2.787, 1 Pt at 2.800, 2 Pt at 2.811", "bader_charge_e": 0.01}, {"element": "Pt", "height_ang": -1.17, "neighbours_ang": "6 Pt at 2.787, 1 Pt at 2.800, 4 Pt at 2.809, 1 Pt at 2.890", "bader_charge_e": -0.01}, {"element": "Pt", "height_ang": 3.47, "neighbours_ang": "3 Pt at 2.781, 6 Pt at 2.787, 1 Pt at 2.799, 2 Pt at 2.810", "bader_charge_e": 0.01}], "cell_ang": [[2.787, 0.0, 0.0], [1.394, 2.414, 0.0], [0.063, 1.549, 22.844]], "atoms_ang": ["Pt 1.389 0.802 1.089", "Pt 2.784 1.608 3.365", "Pt 1.391 2.412 5.637", "Pt 1.389 0.802 7.906", "Pt 2.771 1.600 10.207", "Pt 2.855 3.161 12.540", "Pt 2.844 1.546 14.839", "Pt 1.451 2.350 17.108", "Pt 2.844 3.155 19.381", "Pt 2.843 1.545 21.656"]}}, "perfect_crystal_r2SCAN": {"space_group": "Fm-3m (225)", "unstrained_cell_to_which_the_indices_refer": {"a_ang": 3.942, "b_ang": 3.942, "c_ang": 3.942, "alpha": 90.0, "beta": 90.0, "gamma": 90.0}, "bulk_modulus_at_fixed_shape_and_sites_GPa": 271, "atoms": [{"element": "Pt", "neighbours_ang": "12 Pt at 2.787", "bader_charge_e": 0.0}]}, "run_times": ["r²SCAN relaxation of the perfect crystal, in the DFT code (1 atoms): 16 s on 8 vCPUs (AMD EPYC).", "a search of paths of slip on the learned potential PET-MAD (6 atoms): 16 s on 16 vCPUs (AMD EPYC).", "r²SCAN single points of the perfect crystal, in the DFT code (10 atoms): 1,203 s on 8 vCPUs (Intel Xeon).", "r²SCAN relaxations and single points along a slip, in the DFT code, in which at least one calculation stopped for want of memory, 3 runs (10 atoms): 1,019 to 4,187 s each on 16 vCPUs (AMD EPYC, Intel Xeon 6975P-C).", "r²SCAN relaxations and single points along a slip, in the DFT code (10 atoms): 1,137 s on 16 vCPUs (Intel Xeon 6975P-C).", "PBEsol search for the perfect crystal's volume, in the DFT code (1 atoms): 5 s on 8 vCPUs (AMD EPYC).", "PBEsol single points on r²SCAN's structures, in the DFT code (10 atoms): 472 s on 16 vCPUs (AMD EPYC 9755).", "RPBE search for the perfect crystal's volume, in the DFT code (1 atoms): 5 s on 8 vCPUs (AMD EPYC).", "RPBE single points on r²SCAN's structures, in the DFT code (10 atoms): 303 s on 16 vCPUs (Intel Xeon).", "LDA search for the perfect crystal's volume, in the DFT code (1 atoms): 4 s on 8 vCPUs (AMD EPYC).", "LDA single points on r²SCAN's structures, in the DFT code (10 atoms): 390 s on 16 vCPUs (Intel Xeon 6975P-C)."]}